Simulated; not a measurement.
{"formula": "Fr2RbIrF6", "space_group": "Fm-3m", "property": "electric field gradients and quadrupole couplings", "method": {"name": "r²SCAN", "program": "dft", "known_error": "In our tests on 74 crystals, 83 quadrupole couplings of various elements lay typically 10% from the measured ones, and within 25% four times in five, though small ones can be far off."}, "notes": ["The gradients are for atoms at rest. Vzz is the tensor's principal value of largest size.", "Spin–orbit coupling is left out, which can move the gradients at and beside Ir. In our tests it moved some heavy elements' by next to nothing, and Bi's in Bi₂Se₃ by over half.", "The remaining notes are on the crystal's structure and ground state.", "Nearly all the compounds of Fr from which the hull is built are copies of like elements' compounds, so a missing competing phase is likelier than usual.", "In our tests on compounds of Rh, Ir, Pd, Pt or Au with oxygen or a halogen, the gap in r²SCAN was typically 30 to 50% narrower than HSE06's, which may itself be too wide.", "With spin–orbit coupling a gap in r²SCAN is usually too narrow, so it needn't be nearer the real one than the gap without."], "values": {"sites": {"Fr": {"Vzz_1e21_V_per_m2": 0.0}, "Rb": {"Vzz_1e21_V_per_m2": 0.0}, "Ir": {"Vzz_1e21_V_per_m2": 0.0}, "F": {"Vzz_1e21_V_per_m2": 14.1, "asymmetry": 0.0, "Vzz_axis": "along ⟨100⟩ (towards a neighbouring Ir)"}}}, "structure": {"cell": {"a": 9.364}, "sites": [["Fr", "8c", 0.25, 0.25, 0.25], ["Rb", "4a", 0, 0, 0], ["Ir", "4b", 0.5, 0.5, 0.5], ["F", "24e", 0.2844, 0, 0]], "relaxed_in": "r²SCAN", "starting_structure": "a guess, made by putting other elements into another crystal's structure, with its cell estimated from like compounds, by learned potentials and a fit to DFT's volumes"}, "ground_state": {"method": "r²SCAN", "program": "dft", "energy_above_hull_meV_per_atom": 0, "magnetic_order": "none"}, "notes_on_the_results": {"notes": ["Among the atoms of F, Vzz lies along 3 different directions.", "By Löwdin's projections, F's p orbital along the axis of Vzz holds 1.76 electrons, and the two across it 1.97 each on average. These counts move charge from anions to cations, so they compare only between sites with like neighbours, and to about 0.03 electron. In our tests such counts followed large changes of a gradient, but not always those of about 10%."]}, "run_times": {"this_property": ["r²SCAN single point with electric field gradients (10 atoms, 6×6×6 k-mesh): 10 s on 4 vCPUs (Intel Xeon).", "r²SCAN single point (10 atoms, 6×6×6 k-mesh): 14 s on 4 vCPUs (Intel Xeon).", "Together these used 96 vCPU-seconds."]}}